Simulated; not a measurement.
{"formula": "Fr3TlAs", "space_group": "Cmcm", "property": "relaxed structure and formation energy", "method": {"name": "r²SCAN+rVV10", "program": "our DFT code", "known_error": "On compounds with a large volume per atom in our tests, it missed measured formation enthalpies by 0.06 eV per atom and volumes by 1.7% on average."}, "notes": ["The values with spin–orbit coupling rest on a further run, with no atom moved. All the others leave it out. In our tests on six compounds, our DFT code and VASP differed by 0.01 eV per atom on average in the coupling's effect on the formation energy.", "The hull is built from a list of measured and predicted phases of these elements, in the same method. Most of those were relaxed by a learned potential and then loosely by DFT, which in a few left the potential's cell as it was.", "The states at the Fermi level are averaged over about 0.1 eV.", "A label such as Fr1 counts that element's sites, in the structure's order.", "Our list of phases has no other structure of this formula, so none was compared.", "Nearly all the compounds of Fr from which the hull is built are copies of like elements' compounds, so a missing competing phase is likelier than usual.", "Francium has no stable isotope, so this crystal is radioactive."], "structure": {"cell": {"a": 11.279, "b": 15.868, "c": 5.681}, "sites": [["Fr", "4c", 0, 0.1242, 0.25], ["Fr", "8g", 0.1997, 0.3469, 0.25], ["Tl", "4c", 0, 0.5531, 0.25], ["As", "4c", 0, 0.7286, 0.25]], "relaxed_in": "r²SCAN+rVV10", "before_relaxation": {"source": "a guess, made by putting other elements into another crystal's structure, with its cell estimated from like compounds, by learned potentials and a fit to DFT's volumes", "space_group": "Cmcm", "cell": {"a": 11.233, "b": 16.317, "c": 5.887}, "sites": [["Fr", "4c", 0, 0.1384, 0.25], ["Fr", "8g", 0.2006, 0.3493, 0.25], ["Tl", "4c", 0, 0.55, 0.25], ["As", "4c", 0, 0.7218, 0.25]]}}, "values": {"formation_energy_eV_per_atom": -0.322, "energy_above_hull_meV_per_atom": 39, "band_gap_eV": 0.0, "states_at_fermi_level_per_eV_per_atom": 0.55, "unenhanced_sommerfeld_coefficient_mJ_per_K2_per_mol_of_atoms": 1.3, "density_g_per_cm3": 6.19, "volume_Å3_per_atom": 50.84, "magnetic_order": "none", "formation_energy_with_spin_orbit_eV_per_atom": -0.338, "band_gap_with_spin_orbit_eV": 0.0, "states_at_fermi_level_with_spin_orbit_per_eV_per_atom": 0.54, "dimensions_of_bonding": 3, "is_polar": false, "nearest_neighbours_Å": {"Tl–As": 2.78, "Fr–As": 3.68}, "neighbours": {"Fr1": "2 As at 3.68 Å (101° apart)", "Fr2": "3 As (2 at 3.82 and 1 at 3.87 Å) [FrAs₃, with angles of 96 and 111°]", "Tl": "1 As at 2.78 Å and 2 Tl at 3.30 Å", "As": "1 Tl at 2.78 Å and 8 Fr (2 at 3.68, 4 at 3.82 and 2 at 3.87 Å) [AsTlFr₈ tricapped trigonal prism]"}, "shortest_distances_of_other_pairs_Å": {"Fr–Tl": 3.96}, "lowest_mixture_of_other_formulas": [{"formula": "Fr6TlAs3", "space_group": "P2_1/m", "share_of_atoms": 0.5, "formation_energy_eV_per_atom": -0.466, "structure_is_by_analogy": true}, {"formula": "FrTl", "space_group": "Cmce", "share_of_atoms": 0.3, "formation_energy_eV_per_atom": -0.169, "structure_is_by_analogy": true}, {"formula": "Fr3As", "space_group": "P6_3cm", "share_of_atoms": 0.2, "formation_energy_eV_per_atom": -0.389, "structure_is_by_analogy": true}], "energy_above_that_mixture_meV_per_atom": 39}, "notes_on_the_results": {"notes": ["DFT reaches this structure both by itself and after a learned potential has taken the relaxation's first steps. No distortion of lower symmetry was looked for, except any that an order of spins or orbitals brings, so the crystal may be unstable against one.", "The formation energy is relative to bcc Fr (a calculated form, as the solid has never been made), hcp Tl and grey As.", "No moments survive from a start with parallel spins."]}, "run_times": {"relaxation_and_ground_state": ["The learned potential PET-MAD, first guess at the structure, which DFT may not use (10 atoms): 15 s on 4 vCPUs (AMD EPYC).", "Our DFT code, r²SCAN+rVV10 single point, 3 runs (10 atoms): from 14 s (72 k-points, light settings) to 73 s (24 k-points, spin-polarised) on 4 vCPUs (AMD EPYC), summing to 2.3 min.", "Our DFT code, r²SCAN+rVV10 single point (10 atoms, 72 k-points, spin-polarised, light settings): 29 s on 16 vCPUs (Intel Xeon).", "Our DFT code, r²SCAN+rVV10 relaxation, 5 runs (10 atoms): from 38 s (225 k-points, 3 steps) to 3.2 min (32 k-points, spin-polarised, 5 steps) on 16 vCPUs, summing to 11 min.", "Our DFT code, r²SCAN+rVV10 single point with band energies (10 atoms, 96 k-points, bands at 86 k-points): 21 s on 16 vCPUs (AMD EPYC).", "Our DFT code, r²SCAN+rVV10 single point with density of states (10 atoms, 45 k-points, 360-point k-mesh for the density of states): 31 s on 16 vCPUs (Intel Xeon).", "Our DFT code, r²SCAN+rVV10+SOC single point with density of states (10 atoms, 45 k-points, 360-point k-mesh for the density of states): 2.9 min on 16 vCPUs (AMD EPYC).", "Together these used 4.2 vCPU-hours."]}}